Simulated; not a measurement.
{"formula": "Gd2Ni2Cu", "space_group": "Immm", "property": "orbital make-up of the electronic states", "method": {"name": "r²SCAN, with Löwdin's projections of the states", "program": "our DFT code", "known_error": "In our tests on 61 crystals, our DFT code and VASP agreed within 0.05 eV on a centre and 1 point on a share nine times in ten, but another choice of orbitals often changes a share by 10 to 60% of itself, and typically moves a centre by 0.1 eV, or by 0.3 for an early metal's d and 0.7 for a metal's p."}, "notes": ["Our DFT code projects the states on free atoms' orbitals, made orthogonal by Löwdin's method, and our own script averages over energy, so counts and shares are approximate.", "A shell's centre is the mean energy of the middle 80% of its filled states, over all its element's atoms, and its marks are the means around their 10% and 90% points. Its count includes its share of the bonds, so a formally empty shell has one too.", "r²SCAN puts Gd's filled 4f states about 3 eV too high, and its empty ones too low.", "Energies are from the Fermi level, and states are counted down to −12 eV, or −17 for Gd 5d. A shell may have gaps between its marks, so its centre is a mean and needn't be a level. Weight in a distant band can pull a mark far out, and the centre too.", "Densities of states are of both spins, and are converged to about 5%, except beside narrow peaks and in dips. Those at the Fermi level are averaged over about 0.1 eV, so beside a steep edge they take in its tail.", "The rest of the states lies in shells that aren't named, such as most elements' outer s, or in no orbital, as between the atoms. Most metals' empty p shells aren't projected on, so their neighbours' counts and shares take in part of that weight.", "The d shell of Gd is wide enough to take in part of the neighbours' states, so its weight in the filled states and at the Fermi level can be too high.", "These states are calculated without spin–orbit coupling, which would split Gd 4f.", "The remaining notes are on the crystal's structure and ground state.", "r²SCAN can choose the wrong magnetic order in a metal."], "caution": "The crystal's structure or ground state is in some doubt; see the notes after the results.", "structure": {"cell": {"a": 4.204, "b": 5.216, "c": 8.199}, "sites": [["Gd", "4i", 0, 0, 0.3016], ["Ni", "4g", 0, 0.2574, 0], ["Cu", "2b", 0, 0.5, 0.5]], "relaxed_in": "r²SCAN", "starting_structure": "a guess, made by putting other elements into another crystal's structure, and relaxing or resizing it with learned potentials"}, "values": {"filled_shells": {"Gd 5d": {"electrons_per_atom": 2.3, "centre_eV": -2.32, "lower_mark_eV": -4.4, "upper_mark_eV": -0.3}, "Gd 4f": {"electrons_per_atom": 7.0, "centre_eV": -5.2, "lower_mark_eV": -5.3, "upper_mark_eV": -5.1}, "Ni 3d": {"electrons_per_atom": 8.9, "centre_eV": -1.91, "lower_mark_eV": -3.0, "upper_mark_eV": -1.0}, "Cu 3d": {"electrons_per_atom": 9.7, "centre_eV": -3.15, "lower_mark_eV": -3.7, "upper_mark_eV": -1.8}}, "states_at_the_fermi_level_per_eV_per_atom": 0.72, "mean_states_per_eV_per_atom_in_ranges_from_the_fermi_level": {"−1.5 to 0 eV": 0.98, "−0.3 to 0 eV": 0.62, "0 to 0.3 eV": 0.78, "0 to 1.5 eV": 0.87}, "shares_at_the_fermi_level_percent": {"Gd 5d": 51, "Ni 3d": 22, "Cu 3d": 3, "Gd 4f": 2, "the rest": 22}, "states_at_the_fermi_level_per_eV_per_atom_of_its_element": {"Gd 5d": 0.93, "Gd 4f": 0.034, "Ni 3d": 0.39, "Cu 3d": 0.12}}, "ground_state": {"method": "r²SCAN", "program": "our DFT code", "energy_above_hull_meV_per_atom": 0, "magnetic_order": "ferromagnetic", "kind_of_order_is_decided_in_this_method": false}, "notes_on_the_results": {"notes": ["Within 1.5 eV of the Fermi level the density of states, per eV and atom and averaged over about 0.1 eV, is highest (2.23) at the lower end of that range. Within 1.5 eV of the Fermi level it is lowest (0.58) at −0.35 eV.", "The remaining notes are on the crystal's structure and ground state.", "The magnetic order is undecided, since the lowest states are too close to rank with confidence."]}, "run_times": {"this_property": ["Our DFT code, r²SCAN single point with density of states (5 atoms, 10×10×10 k-mesh, 18×18×18 k-mesh for the density of states, spin-polarised): 74 s on 16 vCPUs (Intel Xeon)."]}}